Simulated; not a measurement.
{"series": "Adsorption of the chlorosilanes on Si(111), with one OH on each top Si atom, beyond DFT", "what_changes": "the number of Cl", "about": "These values are gathered from the members' own records, and the series may have further members that aren't given here. A pair of members is compared in the methods that have both. The methods disagree on it if two put it in opposite orders, each by more than any stated margin, and it's otherwise too close to tell if one is within that margin. Signs are counted likewise. A percentage is null where the mean size is within the margin. Agreement between methods doesn't show that they're right.", "quantities": [{"quantity": "adsorption energy, in eV", "methods_and_checks": ["Plane-wave PAW DFT, with one adsorbate in a periodic slab's cell. A learned potential proposed the poses, r²SCAN+rVV10 relaxed the best, and the other functionals took its lowest structure, which they relaxed again on metals and left as it was elsewhere, so another form may be lower in them. Each value is for the lowest structure found in which the adsorbate stays whole, counted from the clean slab and the free adsorbate, and is negative for binding. A member that reacted in every start, or in effect in its lowest structure, is missing. Reactions weren't searched for and no barrier was calculated, so a member with no remark on a lower product may be only metastable too. Members can also differ in their cell, as each one's coverage shows, and unlike surfaces in their slab's thickness and in how fully they're ended. The methods beyond DFT are single points on r²SCAN+rVV10's structures. The RPA takes the whole slab and PBEsol's orbitals, and rSE adds renormalised single excitations. A CCSD(T)-corrected value is RPA+rSE's on the slab, or failing that r²SCAN+rVV10's, plus CCSD(T)'s difference from it on a capped cluster."], "members": [{"member": "SiH4", "note": "0.9 per nm²; no bond to the surface; in r²SCAN+rVV10 its class is unchecked against measurements; in CCSD(T) its class is unchecked against measurements", "CCSD(T)-corrected": -0.19, "RPA+rSE": -0.2, "RPA": -0.14, "r²SCAN+rVV10": -0.2, "rev-vdW-DF2": -0.19, "RPBE-D3": -0.19, "HSE06-D3": -0.24, "ωB97M-V": -0.21}, {"member": "SiCl4", "note": "0.9 per nm²; hydrogen-bonded; in r²SCAN+rVV10 its class is unchecked against measurements; in CCSD(T) its class is unchecked against measurements", "CCSD(T)-corrected": -0.31, "RPA+rSE": -0.32, "RPA": -0.25, "r²SCAN+rVV10": -0.34, "rev-vdW-DF2": -0.3, "RPBE-D3": -0.33, "HSE06-D3": -0.4, "ωB97M-V": -0.35}], "agreement": {"margin": 0.05, "all methods": {"on_each_member's_sign": {"agree": 2, "disagree": 0}, "on_each_pair's_order": {"agree": 1, "disagree": 0}}, "RPA+rSE against CCSD(T)-corrected": {"on_each_member's_sign": {"agree": 2, "disagree": 0}, "on_each_pair's_order": {"agree": 1, "disagree": 0}, "mean_difference": -0.01, "mean_absolute_difference_as_percent_of_the_mean_size": 4.0, "mean_absolute_difference_in_changes_between_members_as_percent_of_their_mean_size": 0.0}, "RPA against CCSD(T)-corrected": {"on_each_member's_sign": {"agree": 2, "disagree": 0}, "on_each_pair's_order": {"agree": 1, "disagree": 0}, "mean_difference": 0.055, "mean_absolute_difference_as_percent_of_the_mean_size": 22.0, "mean_absolute_difference_in_changes_between_members_as_percent_of_their_mean_size": 8.3}, "r²SCAN+rVV10 against CCSD(T)-corrected": {"on_each_member's_sign": {"agree": 2, "disagree": 0}, "on_each_pair's_order": {"agree": 1, "disagree": 0}, "mean_difference": -0.02, "mean_absolute_difference_as_percent_of_the_mean_size": 8.0, "mean_absolute_difference_in_changes_between_members_as_percent_of_their_mean_size": 16.7}, "rev-vdW-DF2 against CCSD(T)-corrected": {"on_each_member's_sign": {"agree": 2, "disagree": 0}, "on_each_pair's_order": {"agree": 1, "disagree": 0}, "mean_difference": 0.005, "mean_absolute_difference_as_percent_of_the_mean_size": 2.0, "mean_absolute_difference_in_changes_between_members_as_percent_of_their_mean_size": 8.3}, "RPBE-D3 against CCSD(T)-corrected": {"on_each_member's_sign": {"agree": 2, "disagree": 0}, "on_each_pair's_order": {"agree": 1, "disagree": 0}, "mean_difference": -0.01, "mean_absolute_difference_as_percent_of_the_mean_size": 4.0, "mean_absolute_difference_in_changes_between_members_as_percent_of_their_mean_size": 16.7}, "HSE06-D3 against CCSD(T)-corrected": {"on_each_member's_sign": {"agree": 2, "disagree": 0}, "on_each_pair's_order": {"agree": 1, "disagree": 0}, "mean_difference": -0.07, "mean_absolute_difference_as_percent_of_the_mean_size": 28.0, "mean_absolute_difference_in_changes_between_members_as_percent_of_their_mean_size": 33.3}, "ωB97M-V against CCSD(T)-corrected": {"on_each_member's_sign": {"agree": 2, "disagree": 0}, "on_each_pair's_order": {"agree": 1, "disagree": 0}, "mean_difference": -0.03, "mean_absolute_difference_as_percent_of_the_mean_size": 12.0, "mean_absolute_difference_in_changes_between_members_as_percent_of_their_mean_size": 16.7}}}]}